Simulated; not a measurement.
{"series": "Selective deposition: HfCl₄ [hafnium tetrachloride] on a layer of nPrCOOH [butanoic acid] on each surface", "what_changes": "the surface", "about": "These values are gathered from the members' own records, and the series may have further members that aren't given here. A pair of members is compared in the methods that have both. The methods disagree on it if two put it in opposite orders, each by more than any stated margin, and it's otherwise too close to tell if one is within that margin. Signs are counted likewise. A percentage is null where the mean size is within the margin. Agreement between methods doesn't show that they're right.", "quantities": [{"quantity": "the whole precursor's adsorption energy on the full layer, in eV", "methods_and_checks": ["Plane-wave PAW DFT on slabs in the DFT code. Learned potentials proposed the structures, r²SCAN+rVV10 converged them, and any other method is a single point on those. Energies have no zero-point terms. Each member has the fastest of its searched reactions, by transition-state theory at 250 °C and 10 Pa, so the sort can change along the series. A product can fall back until its by-product leaves, or until a further step uses it up, which is assumed to take a second. An H atom that splits off an arriving molecule on a metal is assumed not to return. The layer is one packing in a small periodic cell, on an ideal slab, and a missing molecule repeats in every cell. A real layer has a range of gaps, and boundaries and dirt, and can spread aside to make room. A co-reactant can also change it, as by hydrolysing a silane's remaining ligands. So these numbers don't say whether a real film grows. No barrier in a layer has been checked against a measurement. Forty cases on layers were searched again, from another seed and with twice the effort. In r²SCAN+rVV10, 76 bound states moved by 0.06 eV on average (5% of the binding), and three were lower by 0.2 to 0.9 eV. 126 reactions' tops moved by 0.15 eV (13% of their mean distance from the gas's level): 12 were lower by 0.2 to 1.3 eV, and 14 higher by 0.2 to 1.0. So the fastest rate at 250 °C moved over a hundredfold on 17 of 75 faces. Both searches share their potentials and their rules for sites, and can miss the same path. These are calculated steps on ideal slabs, and no forecast of whether or where a film grows, even where the methods agree. A rule that we built on such steps called 22 of 50 published cases of selective deposition rightly (44%), where always saying “no selectivity” gets 25."], "members": [{"member": "amorphous HfO₂ with 6.7 OH per nm²", "r²SCAN+rVV10": -0.46, "rev-vdW-DF2": -0.41, "optB88-vdW": -0.63, "HSE06-D3(BJ)": -0.55, "ωB97M-V": -0.53}, {"member": "amorphous SiO₂ with 4.1 OH per nm²", "r²SCAN+rVV10": -1.65, "rev-vdW-DF2": -1.37, "optB88-vdW": -1.67, "HSE06-D3(BJ)": -1.65, "ωB97M-V": -1.79}, {"member": "amorphous Si₃N₄ with 4.3 NH₂ and 4.3 NH per nm²", "r²SCAN+rVV10": -1.2, "rev-vdW-DF2": -0.88, "optB88-vdW": -1.16, "HSE06-D3(BJ)": -1.33, "ωB97M-V": -1.42}, {"member": "bare Cu(111)", "r²SCAN+rVV10": -0.36, "rev-vdW-DF2": -0.33, "optB88-vdW": -0.5}, {"member": "bare Ru(0001)", "r²SCAN+rVV10": -0.34, "rev-vdW-DF2": -0.3, "optB88-vdW": -0.46}, {"member": "bare W(110)", "r²SCAN+rVV10": -1.37, "rev-vdW-DF2": -0.91, "optB88-vdW": -1.14}], "agreement": {"margin": 0.1, "all methods": {"on_each_member's_sign": {"agree": 6, "disagree": 0}, "on_each_pair's_order": {"agree": 12, "disagree": 0, "too_close_to_tell": 3}}, "rev-vdW-DF2 against r²SCAN+rVV10": {"on_each_member's_sign": {"agree": 6, "disagree": 0}, "on_each_pair's_order": {"agree": 12, "disagree": 0, "too_close_to_tell": 3}, "mean_difference": 0.197, "mean_absolute_difference_as_percent_of_the_mean_size": 21.9, "mean_absolute_difference_in_changes_between_members_as_percent_of_their_mean_size": 31.2}, "optB88-vdW against r²SCAN+rVV10": {"on_each_member's_sign": {"agree": 6, "disagree": 0}, "on_each_pair's_order": {"agree": 12, "disagree": 0, "too_close_to_tell": 3}, "mean_difference": -0.03, "mean_absolute_difference_as_percent_of_the_mean_size": 13.4, "mean_absolute_difference_in_changes_between_members_as_percent_of_their_mean_size": 25.6}, "HSE06-D3(BJ) against r²SCAN+rVV10": {"on_each_member's_sign": {"agree": 3, "disagree": 0}, "on_each_pair's_order": {"agree": 3, "disagree": 0}, "mean_difference": -0.0733, "mean_absolute_difference_as_percent_of_the_mean_size": 6.6, "mean_absolute_difference_in_changes_between_members_as_percent_of_their_mean_size": 10.9}, "ωB97M-V against r²SCAN+rVV10": {"on_each_member's_sign": {"agree": 3, "disagree": 0}, "on_each_pair's_order": {"agree": 3, "disagree": 0}, "mean_difference": -0.143, "mean_absolute_difference_as_percent_of_the_mean_size": 13.0, "mean_absolute_difference_in_changes_between_members_as_percent_of_their_mean_size": 12.6}}}, {"quantity": "the energy of the fastest reaction's top on the full layer, from the reactants, in eV"}, {"quantity": "the whole precursor's adsorption energy on the layer with one molecule missing, in eV", "methods_and_checks": ["Plane-wave PAW DFT on slabs in the DFT code. Learned potentials proposed the structures, r²SCAN+rVV10 converged them, and any other method is a single point on those. Energies have no zero-point terms. Each member has the fastest of its searched reactions, by transition-state theory at 250 °C and 10 Pa, so the sort can change along the series. A product can fall back until its by-product leaves, or until a further step uses it up, which is assumed to take a second. An H atom that splits off an arriving molecule on a metal is assumed not to return. The layer is one packing in a small periodic cell, on an ideal slab, and a missing molecule repeats in every cell. A real layer has a range of gaps, and boundaries and dirt, and can spread aside to make room. A co-reactant can also change it, as by hydrolysing a silane's remaining ligands. So these numbers don't say whether a real film grows. No barrier in a layer has been checked against a measurement. Forty cases on layers were searched again, from another seed and with twice the effort. In r²SCAN+rVV10, 76 bound states moved by 0.06 eV on average (5% of the binding), and three were lower by 0.2 to 0.9 eV. 126 reactions' tops moved by 0.15 eV (13% of their mean distance from the gas's level): 12 were lower by 0.2 to 1.3 eV, and 14 higher by 0.2 to 1.0. So the fastest rate at 250 °C moved over a hundredfold on 17 of 75 faces. Both searches share their potentials and their rules for sites, and can miss the same path. These are calculated steps on ideal slabs, and no forecast of whether or where a film grows, even where the methods agree. A rule that we built on such steps called 22 of 50 published cases of selective deposition rightly (44%), where always saying “no selectivity” gets 25."], "members": [{"member": "amorphous HfO₂ with 6.7 OH per nm²", "r²SCAN+rVV10": -0.59, "rev-vdW-DF2": -0.46, "optB88-vdW": -0.77, "HSE06-D3(BJ)": -0.74, "ωB97M-V": -0.71}, {"member": "amorphous SiO₂ with 4.1 OH per nm²", "r²SCAN+rVV10": -1.84, "rev-vdW-DF2": -1.53, "optB88-vdW": -1.78, "HSE06-D3(BJ)": -1.74, "ωB97M-V": -1.98}, {"member": "amorphous Si₃N₄ with 4.3 NH₂ and 4.3 NH per nm²", "r²SCAN+rVV10": -1.49, "rev-vdW-DF2": -1.22, "optB88-vdW": -1.46, "HSE06-D3(BJ)": -1.6, "ωB97M-V": -1.66}, {"member": "bare Cu(111)", "note": "It binds more strongly beyond a barrier to its entry.", "r²SCAN+rVV10": -0.35, "rev-vdW-DF2": -0.29, "optB88-vdW": -0.46}, {"member": "bare Ru(0001)", "r²SCAN+rVV10": -0.34, "rev-vdW-DF2": -0.3, "optB88-vdW": -0.46}, {"member": "bare W(110)", "r²SCAN+rVV10": -2.08, "rev-vdW-DF2": -1.71, "optB88-vdW": -1.97}], "agreement": {"margin": 0.1, "all methods": {"on_each_member's_sign": {"agree": 6, "disagree": 0}, "on_each_pair's_order": {"agree": 14, "disagree": 0, "too_close_to_tell": 1}}, "rev-vdW-DF2 against r²SCAN+rVV10": {"on_each_member's_sign": {"agree": 6, "disagree": 0}, "on_each_pair's_order": {"agree": 14, "disagree": 0, "too_close_to_tell": 1}, "mean_difference": 0.197, "mean_absolute_difference_as_percent_of_the_mean_size": 17.6, "mean_absolute_difference_in_changes_between_members_as_percent_of_their_mean_size": 18.1}, "optB88-vdW against r²SCAN+rVV10": {"on_each_member's_sign": {"agree": 6, "disagree": 0}, "on_each_pair's_order": {"agree": 14, "disagree": 0, "too_close_to_tell": 1}, "mean_difference": -0.035, "mean_absolute_difference_as_percent_of_the_mean_size": 9.1, "mean_absolute_difference_in_changes_between_members_as_percent_of_their_mean_size": 15.1}, "HSE06-D3(BJ) against r²SCAN+rVV10": {"on_each_member's_sign": {"agree": 3, "disagree": 0}, "on_each_pair's_order": {"agree": 3, "disagree": 0}, "mean_difference": -0.0533, "mean_absolute_difference_as_percent_of_the_mean_size": 9.2, "mean_absolute_difference_in_changes_between_members_as_percent_of_their_mean_size": 20.0}, "ωB97M-V against r²SCAN+rVV10": {"on_each_member's_sign": {"agree": 3, "disagree": 0}, "on_each_pair's_order": {"agree": 3, "disagree": 0}, "mean_difference": -0.143, "mean_absolute_difference_as_percent_of_the_mean_size": 11.0, "mean_absolute_difference_in_changes_between_members_as_percent_of_their_mean_size": 4.0}}}, {"quantity": "the energy of the fastest reaction's top on the layer with one molecule missing, from the reactants, in eV"}]}